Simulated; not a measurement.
{"property": "nucleation of a metal on a surface: a small cluster, flat against heaped", "metal": "Al", "atoms": 4, "substrate": "monolayer 1T-HfS₂", "series": ["Al clusters on monolayer 1T-HfS₂, by the number of atoms", "Clusters of 4 atoms on monolayer 1T-HfS₂, by the metal", "Clusters of 4 Al atoms, by the substrate"], "slab": "It's one free-standing layer. Its cell has 48 atoms.", "method": "Plane-wave PAW DFT, with a dipole correction, a 2×2 k-mesh and 0.03 eV of Gaussian smearing, from which the energies are extrapolated to none. r²SCAN+rVV10 (cutoff 450 eV) chose the structures. PBEsol (420 eV) and rev-vdW-DF2 (420 eV) relaxed those again wherever they give a value, with no wider search. Each of these has its own lattice constant. HSE06+D3(BJ) (420 eV) gives single points on r²SCAN+rVV10's structures. In the DFT code each final energy had a search for lower electronic states with collinear spins, which doesn't try every magnetic order. There is no spin–orbit, zero-point or thermal term, and no vibrations were calculated. The free atom is in each method's lowest state, which needn't be the real atom's.", "search": "The learned potentials PET-MAD-S v1.6.0 and PET-OMat-S v1.0.0 (with D3) and a third one relaxed 490 random, grown and altered starts, and any that split or came within 4.3 Å of its periodic image was dropped. r²SCAN+rVV10 at 450 eV on a 1×1 k-mesh shifted off Γ began to relax 21 of their low structures, and went on with 3, of which 3 had the full settings. A potential also chose some of the relaxations' steps, but every structure here ends on DFT's own forces (at most 0.06 eV/Å, or 0.08 in the other relaxed methods).", "definitions": "A cluster is heaped if an atom sits on top of others, or stands over 1.2 Å above one and clearly further from the slab, so an upright one counts. Any other is called flat, and can be tilted, puckered or even three-dimensional. Either may be a saddle. One under which a bond of the slab has parted counts apart, as reacted. Reactions, alloying and defects weren't searched for. But for their difference, the energies are of the lower of flat and heaped, and a positive binding is a gain.", "known_errors": "This method missed our own marks against measurements. In r²SCAN+rVV10, dimers' binding on metals had a median error of 47% (0.09 eV; always guessing the measured median gives 34%), too strong in 6 of 14, with the right sign in 10 of 11 changes over 0.1 eV. Lone atoms' binding, nearly all on metals, had a median error of 26% (0.53 eV; always guessing the measured median gives 15%), too strong in 21 of 26, with the right sign in 48 of 62 changes over 0.1 eV. Whether the flat cluster of six is the lower gave the observed wetting in 50 of 59 pairs, and wrongly said 'wets' in 9 and 'does not wet' in 0, while guessing that metals alone are wetted gets 50. No nitride, silica or passivated face was among these. A search of twice the effort from another seed, on 25 random pairs of this sort, ended over 0.1 eV lower for 8 of 129 structures and as much higher for 1 (by at most 1.2 eV, or 11% of that one's binding against free atoms). It found 6 forms that the first hadn't, and missed 3. With a denser mesh (and a metal one layer thicker) or a wider sheet, the binding per atom of 12 clusters of four against free atoms moved by at most 0.09 eV (2%). Heaped less flat moved by at most 0.11 eV (10% of its mean size), but for one case whose new search missed the lowest heap, by 2.0 eV.", "doubts": ["Some of these results are doubtful; see the notes after them."], "note": "Its flat form's atoms differ in height by 1.0 Å, so that form isn't a level layer.", "energies_eV": {"heaped less flat, for the whole cluster (positive if flat is lower)": {"r²SCAN+rVV10": -0.14, "PBEsol": -0.18, "rev-vdW-DF2": -0.03, "HSE06+D3(BJ)": -0.18}, "binding per atom, against lone adatoms": {"r²SCAN+rVV10": 0.09, "PBEsol": 0.04, "rev-vdW-DF2": -0.07, "HSE06+D3(BJ)": 0.08}, "binding of the last atom, against a lone adatom": {"r²SCAN+rVV10": 0.28, "PBEsol": 0.25, "rev-vdW-DF2": -0.02}, "energy per atom over the bulk metal": {"r²SCAN+rVV10": 1.26, "PBEsol": 0.92, "rev-vdW-DF2": 0.88}, "binding per atom, against free atoms": {"r²SCAN+rVV10": 2.48, "PBEsol": 2.89, "rev-vdW-DF2": 2.46, "HSE06+D3(BJ)": 2.48}, "binding against two clusters, of 2 and 2 atoms": {"r²SCAN+rVV10": 0.66, "PBEsol": 0.46, "HSE06+D3(BJ)": 0.52}}, "agreement_on_the_sign": {"heaped less flat, for the whole cluster (positive if flat is lower)": "too close to tell, as a value is within 0.05 eV of zero", "binding per atom, against lone adatoms": "the methods disagree"}, "structures_in_r²SCAN+rVV10": {"surface_cell_ang": [[14.53, 0.0], [7.27, 12.59]], "flat": {"shape": "three-dimensional", "raised_atoms": 0, "distances_between_neighbours_ang": [2.6, 2.6, 2.86], "each_atom's_nearest_in_the_slab_ang": ["S 2.35, S 2.37, S 2.58", "S 2.60", "S 2.35, S 2.37, S 2.58", "S 2.54, S 2.54"], "heights_over_the_clean_slab's_highest_atom_but_H_ang": [1.29, 2.31, 1.29, 1.86], "largest_move_of_a_slab_atom_but_H_ang": 0.39, "bader_charge_e": 3.68, "atoms'_Hirshfeld_moments_muB": [0.0, 0.0, 0.0, 0.0], "moment_of_the_cell_muB": 0.0, "work_function_eV": 4.26, "binding_within_the_cluster_lifted_off_and_frozen_eV": 5.27, "binding_of_that_frozen_cluster_to_the_slab_eV": 4.49, "distance_to_its_periodic_image_ang": 9.9, "atoms_from_its_middle_ang": ["Al 1.78 -1.50 -0.40", "Al 0.00 0.09 0.62", "Al -1.78 -1.50 -0.40", "Al 0.00 2.92 0.18"], "nearest_slab_atoms_ang": ["S 1.81 -3.45 -1.72", "S -1.81 -3.45 -1.71", "S 3.49 -0.51 -1.69", "S -3.49 -0.51 -1.69", "S 1.72 2.68 -1.69", "S -1.72 2.68 -1.69", "S 0.00 -0.43 -1.93", "Hf 1.86 -1.50 -3.52", "Hf -1.86 -1.51 -3.52"]}, "heaped": {"shape": "three-dimensional", "raised_atoms": 1, "distances_between_neighbours_ang": [2.73, 2.73, 2.73, 3.06, 3.06, 3.07], "each_atom's_nearest_in_the_slab_ang": ["S 2.44, S 2.44, S 2.53", "S 3.89", "S 2.44, S 2.44, S 2.53", "S 2.44, S 2.44, S 2.53"], "heights_over_the_clean_slab's_highest_atom_but_H_ang": [1.26, 3.34, 1.26, 1.26], "largest_move_of_a_slab_atom_but_H_ang": 0.55, "bader_charge_e": 3.63, "atoms'_Hirshfeld_moments_muB": [0.0, 0.0, 0.0, 0.0], "moment_of_the_cell_muB": 0.2, "work_function_eV": 4.6, "binding_within_the_cluster_lifted_off_and_frozen_eV": 5.99, "binding_of_that_frozen_cluster_to_the_slab_eV": 3.92, "distance_to_its_periodic_image_ang": 11.5, "atoms_from_its_middle_ang": ["Al 0.00 1.77 -0.52", "Al 0.00 0.00 1.56", "Al -1.53 -0.88 -0.52", "Al 1.53 -0.88 -0.52"], "nearest_slab_atoms_ang": ["S 1.78 -2.93 -1.82", "S -1.65 3.01 -1.82", "S 1.65 3.01 -1.82", "S 3.43 -0.07 -1.82", "S -1.78 -2.94 -1.82", "S -3.43 -0.07 -1.82", "S 0.00 0.00 -2.33", "Hf -1.87 -1.08 -3.72", "Hf 1.87 -1.08 -3.72", "Hf 0.00 2.16 -3.72"]}}, "states_in_HSE06+D3(BJ)": {"flat": {"moment_of_the_cell_muB": -0.5, "work_function_eV": 4.11}, "heaped": {"moment_of_the_cell_muB": 0.5, "work_function_eV": 4.43}, "clean slab": {"band_edges_from_the_vacuum_on_a_3x3_mesh_through_Gamma_eV": [-7.02, -4.89]}, "D3's_part_of_heaped_less_flat_which_can_jump_with_coordination_eV": 0.03}, "lone_adatom": {"binding_against_the_free_atom_eV": {"r²SCAN+rVV10": 2.38, "PBEsol": 2.85, "rev-vdW-DF2": 2.54, "HSE06+D3(BJ)": 2.4}, "in_r²SCAN+rVV10": {"each_atom's_nearest_in_the_slab_ang": ["S 2.60, S 2.60, S 2.60"], "heights_over_the_clean_slab's_highest_atom_but_H_ang": [1.61], "largest_move_of_a_slab_atom_but_H_ang": 0.12, "bader_charge_e": 1.03, "atoms'_Hirshfeld_moments_muB": [0.0], "moment_of_the_cell_muB": 0.0, "work_function_eV": 4.88}}, "free_atom's_unpaired_electrons": {"r²SCAN+rVV10": 1.0, "PBEsol": 1.0, "rev-vdW-DF2": 1.0, "HSE06+D3(BJ)": 1.0}, "bulk_metal_cohesive_energy_eV": {"r²SCAN+rVV10": 3.74, "PBEsol": 3.81, "rev-vdW-DF2": 3.35}, "clean_slab_in_r²SCAN+rVV10": {"band_edges_from_the_vacuum_on_a_3x3_mesh_through_Gamma_eV": [-6.71, -5.08]}, "other_runs": "Those of the lone adatom, the clean slab and the other references are in this pair's record of two atoms, and each smaller cluster's in its own.", "notes_on_the_results": {"doubts": ["The program questioned the state or energy of the lone adatom in HSE06+D3(BJ) (excitonic_instability)."]}, "run_times": ["relaxations with a learned potential, and not DFT, 5 runs (52 atoms): 1 to 16 s each on one shared H100.", "search for a cluster's structures on the learned potential PET-MAD-S v1.6.0 (52 atoms): 150 s on 8 vCPUs (Intel Xeon).", "search for a cluster's structures on the learned potential PET-OMat-S v1.0.0 (52 atoms): 200 s on 8 vCPUs (AMD EPYC).", "r²SCAN+rVV10 points of a first look at a cluster, in the DFT code, 11 runs (52 atoms): 11 to 18 s each on one H100.", "r²SCAN+rVV10 points of a first look at a cluster (first steps chosen on PET-MAD-S v1.6.0, corrected to them), in the DFT code, 6 runs (52 atoms): 18 to 29 s each on one H100.", "r²SCAN+rVV10 points of a first look at a cluster (first steps chosen on PET-OMat-S v1.0.0, corrected to them), in the DFT code, 4 runs (52 atoms): 17 to 25 s each on one H100.", "r²SCAN+rVV10 points that relax a cluster (first steps chosen on PET-MAD-S v1.6.0, corrected to them), in the DFT code (52 atoms): 35 s on one H100.", "r²SCAN+rVV10 points that relax a cluster, in the DFT code (52 atoms): 11 s on one H100.", "r²SCAN+rVV10 points that relax a cluster, with the search for lower states (first steps chosen on PET-MAD-S v1.6.0, corrected to them), in the DFT code (52 atoms): 33 s on one H100.", "r²SCAN+rVV10 points that relax a cluster, with the search for lower states, in the DFT code (52 atoms): 41 s on one H100.", "r²SCAN+rVV10 points that relax a cluster, with the search for lower states (first steps chosen on PET-OMat-S v1.0.0, corrected to them), in the DFT code (52 atoms): 39 s on one H100.", "PBEsol points that relax a cluster, with the search for lower states (first steps chosen on PET-MAD-S v1.6.0, corrected to them), in the DFT code (52 atoms): 24 s on one H100.", "rev-vdW-DF2 points that relax a cluster, with the search for lower states (first steps chosen on PET-MAD-S v1.6.0, corrected to them), in the DFT code (52 atoms): 28 s on one H100.", "HSE06+D3(BJ) single point of a cluster on its slab, with the search for lower states, in the DFT code, 2 runs (52 atoms): 79 to 102 s each on one H100.", "r²SCAN+rVV10 single points of a cluster lifted off its slab, with the search for lower states, in the DFT code, 2 runs (4 atoms): 15 to 16 s each on one H100.", "PBEsol points that relax a cluster, with the search for lower states (first steps chosen on PET-OMat-S v1.0.0, corrected to them), in the DFT code (52 atoms): 20 s on one H100.", "rev-vdW-DF2 points that relax a cluster, with the search for lower states (first steps chosen on PET-OMat-S v1.0.0, corrected to them), in the DFT code (52 atoms): 26 s on one H100."]}